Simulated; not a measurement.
{"material": "amorphous Sb₂₅Si₁₁Ge₈Te₅₆", "family": "chalcogenide glasses", "design": {"Ge": 8, "As": 0, "Sb": 25, "Si": 11, "Ga": 0, "chalcogens": {"Te": 100}}, "nominal_atomic_percent": {"Sb": 25, "Si": 11, "Ge": 8, "Te": 56.0}, "method": "One small cell of this glass, which a learned potential quenched from the melt. r²SCAN-D3 in the DFT code relaxed the atoms without spin, in a cell whose volume the potential had set, and HSE06 was run on the result. A gap lies between a cell's highest filled and lowest empty levels at Γ. The gap without tail states leaves about four orbitals per hundred atoms out of each band. The formation energy is from the elements' crystals, with no correction. The quench is many orders of magnitude faster than any real melt's, and the glass has no hydrogen or pores, so a deposited film may be denser or lighter. This composition may crystallise or unmix when it is really melted. In tests r²SCAN-D3 lowered the potential's resting cells by 20 to 75 meV/atom, so the potential's structures are approximate.", "check_against_measurements": "None of these values has been checked against measurements.", "atoms_in_the_cell": {"Ge": 7, "Sb": 20, "Si": 8, "Te": 44}, "shows_crystalline_order": false, "formation_energy_ev_per_atom": 0.012, "r2scan_gap_ev": 0.655, "r2scan_gap_without_tail_states_ev": 1.094, "hse06_gap_ev": 0.905, "hse06_gap_without_tail_states_ev": 1.387, "relaxation": {"converged": true, "steps": 19, "energy_change_ev": -2.448, "largest_force_left_ev_per_angstrom": 0.049}, "structure_from_the_learned_potential": {"cubic_cell_side_angstrom": 13.983, "positions_angstrom": {"Ge": [[3.512, 0.176, 6.604], [1.501, 4.201, 9.899], [6.813, 0.472, 5.011], [4.993, 0.596, 3.198], [4.589, 1.976, 13.386], [6.952, 8.802, 11.251], [10.652, 6.636, 10.692]], "Sb": [[1.353, 7.276, 2.268], [0.779, 0.835, 12.068], [6.109, 7.833, 1.434], [10.868, 4.639, 0.941], [3.882, 2.971, 4.299], [5.302, 13.661, 10.033], [0.926, 7.072, 6.477], [4.984, 6.757, 3.935], [8.435, 3.163, 11.867], [12.94, 10.232, 4.873], [2.226, 9.269, 0.285], [8.92, 6.852, 8.495], [5.657, 9.697, 7.235], [4.109, 7.637, 8.877], [2.502, 3.694, 1.847], [11.789, 2.614, 9.01], [0.365, 7.962, 10.556], [9.715, 0.676, 1.752], [11.375, 3.252, 11.819], [6.495, 4.526, 6.787]], "Si": [[13.118, 11.192, 13.23], [9.952, 13.1, 5.193], [6.274, 0.24, 13.538], [11.957, 6.622, 4.273], [11.569, 13.59, 6.799], [12.336, 1.147, 13.073], [9.535, 8.906, 13.855], [11.804, 9.173, 13.032]], "Te": [[1.729, 9.361, 8.237], [4.53, 10.146, 1.657], [5.819, 1.607, 7.213], [11.159, 12.857, 13.122], [4.662, 12.492, 12.565], [4.777, 4.399, 0.359], [0.593, 11.697, 11.295], [0.623, 11.383, 1.273], [6.568, 4.257, 3.849], [13.828, 4.974, 4.652], [13.12, 6.987, 13.125], [6.531, 5.931, 9.769], [2.749, 6.416, 11.214], [7.741, 12.091, 5.755], [9.296, 4.289, 7.258], [2.287, 8.771, 4.46], [8.136, 0.34, 11.795], [11.274, 9.292, 10.53], [1.608, 1.854, 5.902], [9.255, 1.55, 4.539], [10.017, 5.157, 3.627], [7.882, 9.933, 8.932], [0.652, 3.782, 12.49], [2.649, 0.991, 0.952], [0.319, 1.315, 9.262], [13.334, 11.877, 7.269], [3.191, 5.45, 7.019], [8.115, 10.7, 12.821], [6.968, 7.787, 5.648], [8.868, 6.644, 12.863], [12.582, 8.213, 2.362], [4.224, 2.193, 10.792], [12.469, 1.669, 5.647], [12.428, 2.101, 1.496], [4.377, 9.562, 11.173], [10.319, 0.166, 8.908], [11.347, 8.233, 6.147], [8.409, 3.112, 0.754], [2.965, 12.717, 8.697], [8.657, 8.838, 2.253], [6.995, 13.121, 1.707], [11.129, 11.956, 3.34], [3.803, 12.616, 4.515], [13.337, 5.748, 9.0]]}}, "structure_relaxed_by_dft": {"cubic_cell_side_angstrom": 13.983, "positions_angstrom": {"Ge": [[3.367, 0.373, 6.607], [1.469, 3.939, 9.8], [6.828, 0.407, 5.041], [5.105, 0.751, 3.161], [4.669, 2.078, 13.453], [7.145, 8.59, 11.121], [10.928, 6.463, 10.932]], "Sb": [[1.376, 7.58, 2.215], [0.948, 0.985, 12.24], [6.308, 8.103, 1.254], [10.679, 4.838, 0.817], [3.905, 3.27, 4.222], [5.19, 13.706, 10.04], [0.782, 6.743, 6.538], [5.012, 6.965, 3.477], [8.399, 2.984, 11.902], [13.224, 10.219, 4.765], [2.347, 9.741, 0.487], [8.881, 6.847, 8.444], [5.333, 9.161, 7.108], [4.175, 7.182, 8.855], [2.624, 4.193, 1.748], [11.741, 2.559, 8.985], [0.353, 8.258, 10.586], [10.011, 0.447, 1.733], [11.298, 3.188, 11.787], [6.658, 4.744, 6.593]], "Si": [[13.068, 11.139, 13.337], [10.015, 13.028, 5.191], [6.111, 0.098, 13.514], [12.056, 6.537, 3.978], [11.677, 13.386, 6.822], [12.46, 1.192, 13.089], [9.47, 8.96, 13.922], [11.662, 9.189, 13.009]], "Te": [[1.796, 9.05, 8.19], [4.55, 10.104, 2.283], [5.724, 1.643, 7.159], [11.18, 12.902, 13.059], [4.432, 12.487, 12.505], [4.978, 4.567, 0.242], [0.592, 11.185, 11.338], [0.472, 11.684, 1.427], [6.452, 4.412, 3.628], [13.919, 4.925, 4.188], [12.794, 6.881, 12.987], [6.614, 5.648, 9.635], [2.579, 7.075, 12.086], [7.756, 12.026, 5.734], [9.504, 4.445, 7.139], [1.901, 8.892, 4.706], [8.036, 0.181, 11.868], [10.991, 9.186, 10.537], [1.437, 2.201, 6.167], [9.366, 1.472, 4.568], [9.922, 5.294, 3.529], [6.823, 10.422, 9.14], [0.841, 3.815, 12.446], [2.61, 1.323, 1.006], [0.287, 1.358, 9.451], [13.298, 11.548, 7.362], [3.371, 5.151, 6.48], [7.852, 10.573, 12.844], [7.353, 7.553, 5.937], [8.865, 6.539, 13.136], [12.551, 8.361, 2.258], [4.291, 2.35, 10.889], [12.728, 1.387, 5.574], [12.544, 1.948, 1.54], [4.382, 9.046, 11.081], [10.425, 0.018, 8.918], [11.864, 8.024, 6.072], [8.456, 3.03, 0.765], [2.872, 12.838, 8.65], [8.797, 9.045, 2.355], [6.878, 13.156, 1.725], [11.051, 12.053, 3.142], [3.855, 12.816, 4.564], [13.343, 5.566, 9.055]]}}, "run_times": ["a learned potential's quench at 0.5 K/ps in LAMMPS, 4 melts to a run, 4 runs (400 atoms): 4,784 to 4,822 s each on 4 vCPUs (AMD EPYC).", "a learned potential's quench of 6 small cells in LAMMPS (80 atoms): 202 s on 4 vCPUs (AMD EPYC).", "r²SCAN-D3 relaxation, 6 runs (79 to 81 atoms): 85 to 536 s each on 16 vCPUs (AMD EPYC, Intel Xeon).", "r²SCAN-D3 single point, 6 runs (79 to 81 atoms): 8 to 17 s each on 16 vCPUs (AMD EPYC, Intel Xeon).", "HSE06 single point, 6 runs (79 to 81 atoms): 33 to 81 s each on 16 vCPUs (AMD EPYC, Intel Xeon)."]}